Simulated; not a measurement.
{"material": "amorphous Si₂₀Ge₁₄Sb₁₀S₄₅.₉Se₁₀.₁", "family": "chalcogenide glasses", "design": {"Ge": 14, "As": 0, "Sb": 10, "Si": 20, "Ga": 0, "chalcogens": {"S": 82, "Se": 18}}, "nominal_atomic_percent": {"Si": 20, "Ge": 14, "Sb": 10, "S": 45.92, "Se": 10.08}, "method": "One small cell of this glass, which a learned potential quenched from the melt. r²SCAN-D3 in the DFT code relaxed the atoms without spin, in a cell whose volume the potential had set, and HSE06 was run on the result. A gap lies between a cell's highest filled and lowest empty levels at Γ. The gap without tail states leaves about four orbitals per hundred atoms out of each band. The formation energy is from the elements' crystals, with no correction. The quench is many orders of magnitude faster than any real melt's, and the glass has no hydrogen or pores, so a deposited film may be denser or lighter. This composition may crystallise or unmix when it is really melted. In tests r²SCAN-D3 lowered the potential's resting cells by 20 to 75 meV/atom, so the potential's structures are approximate.", "check_against_measurements": "None of these values has been checked against measurements.", "atoms_in_the_cell": {"Ge": 11, "S": 36, "Sb": 8, "Se": 8, "Si": 16}, "shows_crystalline_order": false, "formation_energy_ev_per_atom": -0.379, "r2scan_gap_ev": 1.316, "r2scan_gap_without_tail_states_ev": 1.935, "hse06_gap_ev": 1.742, "hse06_gap_without_tail_states_ev": 2.39, "relaxation": {"converged": true, "steps": 50, "energy_change_ev": -3.392, "largest_force_left_ev_per_angstrom": 0.017}, "structure_from_the_learned_potential": {"cubic_cell_side_angstrom": 13.376, "positions_angstrom": {"Ge": [[3.747, 7.822, 10.801], [7.545, 5.488, 7.087], [7.733, 10.226, 5.112], [11.181, 0.914, 6.325], [3.721, 12.361, 5.161], [10.725, 3.361, 11.857], [8.548, 3.818, 1.884], [10.063, 4.97, 0.359], [2.581, 3.497, 3.505], [5.078, 6.305, 7.296], [0.576, 11.226, 7.465]], "S": [[1.544, 0.221, 10.85], [9.209, 6.778, 4.263], [2.751, 11.536, 8.297], [1.029, 3.725, 6.724], [10.62, 12.02, 6.636], [8.887, 1.36, 12.196], [5.053, 9.195, 12.327], [1.878, 2.333, 1.285], [11.222, 4.609, 5.973], [6.867, 9.764, 1.9], [9.308, 1.735, 2.289], [9.396, 11.98, 1.195], [2.005, 3.687, 11.347], [3.79, 5.155, 0.569], [3.686, 8.405, 2.202], [7.376, 12.358, 4.198], [3.93, 11.705, 2.661], [12.468, 0.57, 4.371], [6.483, 13.311, 1.056], [1.88, 9.109, 11.198], [4.409, 1.817, 12.405], [7.384, 3.891, 5.453], [6.419, 12.395, 10.962], [3.688, 6.006, 5.474], [6.807, 3.652, 0.454], [0.344, 0.409, 7.535], [2.588, 1.081, 4.678], [10.701, 7.343, 11.06], [3.545, 5.203, 8.623], [10.531, 7.527, 7.668], [0.656, 6.898, 7.101], [1.393, 11.443, 5.173], [5.431, 9.529, 5.03], [4.775, 2.872, 3.123], [12.27, 4.868, 9.312], [6.113, 6.1, 2.908]], "Sb": [[2.171, 10.222, 1.62], [7.346, 10.193, 11.621], [11.852, 6.066, 2.059], [8.827, 7.079, 12.678], [7.358, 8.477, 9.229], [6.886, 6.042, 10.799], [3.177, 10.841, 12.283], [4.685, 8.73, 8.4]], "Se": [[8.674, 4.685, 9.29], [12.298, 1.934, 13.016], [7.209, 11.197, 7.42], [3.756, 1.66, 8.702], [12.356, 3.694, 2.986], [0.233, 5.544, 0.234], [9.838, 11.588, 10.226], [8.501, 1.013, 8.689]], "Si": [[3.093, 3.321, 13.12], [5.017, 9.844, 3.004], [5.368, 4.403, 1.816], [13.361, 3.4, 0.98], [12.88, 5.107, 7.254], [8.332, 13.285, 10.678], [7.833, 5.156, 3.78], [7.499, 11.788, 2.19], [10.537, 6.138, 9.348], [2.154, 0.084, 8.815], [9.725, 6.142, 6.259], [0.853, 0.129, 5.383], [2.271, 5.467, 6.95], [9.111, 12.252, 8.097], [8.509, 0.493, 0.758], [2.954, 1.845, 10.824]]}}, "structure_relaxed_by_dft": {"cubic_cell_side_angstrom": 13.376, "positions_angstrom": {"Ge": [[3.661, 7.877, 10.923], [7.0, 4.373, 7.423], [7.899, 10.374, 4.977], [11.807, 0.818, 6.402], [4.293, 11.994, 5.101], [11.546, 4.575, 12.285], [8.408, 3.989, 1.793], [9.965, 5.456, 0.657], [2.678, 2.995, 3.818], [4.674, 5.955, 7.305], [2.296, 9.992, 8.395]], "S": [[1.367, 0.231, 10.744], [8.748, 6.494, 4.61], [3.676, 11.88, 8.513], [0.574, 3.457, 6.849], [10.562, 12.217, 6.316], [9.005, 1.506, 11.926], [5.152, 9.41, 12.132], [1.631, 2.221, 1.456], [10.588, 4.098, 6.244], [7.107, 9.866, 1.625], [9.3, 1.938, 2.044], [9.612, 12.192, 0.998], [1.689, 3.721, 11.542], [3.572, 5.067, 0.664], [3.753, 8.631, 1.927], [7.456, 12.459, 3.924], [4.361, 11.88, 2.486], [12.966, 0.197, 4.41], [6.621, 13.369, 0.731], [1.945, 9.73, 10.868], [4.106, 1.77, 12.452], [7.074, 3.42, 5.288], [6.471, 12.659, 10.549], [3.281, 5.57, 5.427], [6.691, 3.773, 0.364], [0.591, 13.056, 7.51], [3.007, 0.947, 5.173], [10.901, 7.704, 10.998], [2.799, 5.508, 8.647], [10.087, 7.177, 7.689], [0.042, 6.608, 6.504], [2.096, 11.093, 5.087], [5.558, 9.487, 4.77], [4.747, 2.514, 2.853], [12.136, 4.863, 9.295], [5.811, 5.933, 3.01]], "Sb": [[2.44, 10.657, 1.477], [7.407, 10.477, 11.286], [11.726, 6.116, 2.556], [9.19, 7.737, 12.833], [7.396, 8.745, 9.014], [7.112, 6.662, 11.154], [3.499, 11.257, 12.052], [4.645, 8.462, 8.379]], "Se": [[8.753, 4.837, 10.257], [12.042, 2.262, 13.1], [7.188, 11.405, 7.188], [3.465, 1.983, 8.755], [12.247, 3.681, 3.342], [0.112, 5.546, 0.58], [9.855, 11.79, 9.93], [8.639, 1.273, 8.421]], "Si": [[2.807, 3.237, 13.294], [5.264, 9.895, 2.735], [5.207, 4.272, 1.793], [13.148, 3.354, 1.286], [12.357, 4.862, 7.168], [8.402, 0.153, 10.393], [7.505, 4.903, 3.859], [7.679, 11.925, 1.918], [10.462, 6.176, 9.567], [2.278, 0.044, 8.806], [9.041, 5.613, 6.595], [1.328, 13.036, 5.436], [1.719, 5.293, 6.833], [9.09, 12.466, 7.786], [8.622, 0.661, 0.489], [2.663, 1.949, 10.872]]}}, "run_times": ["a learned potential's quench at 0.5 K/ps in LAMMPS, 4 melts to a run, 4 runs (399 to 401 atoms): 5,370 to 5,612 s each on 4 vCPUs (AMD EPYC).", "a learned potential's quench of 6 small cells in LAMMPS (80 atoms): 194 s on 4 vCPUs (AMD EPYC).", "r²SCAN-D3 relaxation, 6 runs (79 to 81 atoms): 52 to 640 s each on 16 vCPUs (Intel Xeon).", "r²SCAN-D3 single point, 6 runs (79 to 81 atoms): 8 to 12 s each on 16 vCPUs (AMD EPYC, Intel Xeon).", "HSE06 single point, 6 runs (79 to 81 atoms): 20 to 44 s each on 16 vCPUs (AMD EPYC, Intel Xeon)."]}